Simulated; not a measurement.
{"series": "Pairs of a vacancy of Be with a defect on a site of O in wurtzite BeO, at the charge -1", "what_changes": "the partner", "about": "These values are gathered from the members' own records, and the series may have further members that aren't given here. A pair of members is compared in the methods that have both. The methods disagree on it if two put it in opposite orders, each by more than any stated margin, and it's otherwise too close to tell if one is within that margin. Signs are counted likewise. A percentage is null where the mean size is within the margin. Agreement between methods doesn't show that they're right.", "quantities": [{"quantity": "the relaxation volume with the Fermi level tied to the valence band's edge, in Å³", "methods_and_checks": ["Plane-wave PAW DFT, from supercells' stresses, with each method on its own lattice. Against measurements, and as a share of their mean size, HSE06 missed the volumes of 12 dopants in Si, Ge, GaAs and diamond by 20% on average, the pressure shifts of 16 levels in Si, Ge, GaAs and InP by 19%, and the traceless dipoles of 6 defects in Si and diamond by 26%, with every clear sign right. Most of those levels' shifts are largely the band's own. No other host was checked, and so no oxide or nitride."], "members": [{"member": "F on a site of O", "HSE06": 3.7, "DD-r²SCAN": 3.3, "r²SCAN": 3.3, "HSEsol": 3.3}, {"member": "a vacancy of O", "HSE06": 2.9, "DD-r²SCAN": 2.7, "r²SCAN": 2.6}], "agreement": {"margin": 0.7, "all methods": {"on_each_member's_sign": {"agree": 2, "disagree": 0}, "on_each_pair's_order": {"agree": 0, "disagree": 0, "too_close_to_tell": 1}}, "DD-r²SCAN against HSE06": {"on_each_member's_sign": {"agree": 2, "disagree": 0}, "on_each_pair's_order": {"agree": 0, "disagree": 0, "too_close_to_tell": 1}, "mean_difference": -0.3, "mean_absolute_difference_as_percent_of_the_mean_size": 9.1, "mean_absolute_difference_in_changes_between_members_as_percent_of_their_mean_size": 25.0}, "r²SCAN against HSE06": {"on_each_member's_sign": {"agree": 2, "disagree": 0}, "on_each_pair's_order": {"agree": 0, "disagree": 0, "too_close_to_tell": 1}, "mean_difference": -0.35, "mean_absolute_difference_as_percent_of_the_mean_size": 10.6, "mean_absolute_difference_in_changes_between_members_as_percent_of_their_mean_size": 12.5}}}]}